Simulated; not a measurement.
{"material": "Im-3m W(110) on Fd-3m Ca₂Nb₂O₇(110)", "family": "metals on semiconductors and insulators", "design": {"substrate": "Ca2Nb2O7", "film": "W", "fit": 1}, "method": "One abrupt interface between two stoichiometric slabs in vacuum, at 0 K, with the film strained to the substrate. Each crystal was relaxed beforehand in r²SCAN+rVV10 in VASP. The learned potential PET-MAD ranked its faces and endings, and with D3 chose the arrangement, and but for a ferromagnet set the film's thinning and inner displacements and each slab's far face, which DFT holds as they are. r²SCAN+rVV10 in our DFT code (PAW, 480 eV, dipole correction) relaxed up to 6 Å on each side of the interface, and the same atoms of each slab alone, for up to three pairs of endings. The values are those of the pair with the highest work of separation less what its two cuts cost in the potential. Band edges are those of the unstrained bulk crystals in HSE06, plus any spin–orbit shift from r²SCAN in VASP, lined up by the atoms' potentials in each slab's middle, and followed to the interface along any field there.", "check_against_measurements": {"summary": "The barriers were compared with published measurements on 249 pairs, whatever face was measured and with a pair's two barriers related by its measured gap, and were 0.45 eV off for electrons and 0.53 for holes (root mean square), with the largest misses on wide gaps. Their differences between two substrates under one metal beat predicting none, though for electrons only narrowly without the gaps of over 5 eV, but those between two metals on one substrate didn't: they were 0.44 eV off against 0.38, though 70% of those measured at 0.2 eV or more had the right sign. The works were compared with those of 62 pairs, mostly from liquid drops on ceramics or glass and then raised by 28% (the median by which the solid metals' calculated surface energies exceed their liquids' measured surface tensions), and were 0.76 J/m² too high on average, most of all on nitrides, SiC and diamond, and their differences were worse than predicting none (1.04 against 0.54 J/m²). The dipole is unchecked. Where two metals' barriers were calculated to differ by 0.65 eV or more, the measured difference was typically a third of that, so a ranking of metals is the calculation's, and may not hold in real contacts. The 25 electron barriers that were calculated at 0.6 eV or less, with 1.5 eV or more for holes, were 0.5 eV too low on average. About a fifth of the library was added after this comparison: most of its magnets, ordered alloys and semimetals, every crystal of over 24 atoms, and those with Pr, Nd or a noble gas. Eleven electron barriers with those metals, seven of them Cr's, were then 0.77 eV off, or 0.43 without Cr on BN, which was 2.2 eV too low. Three more were stopped unfinished.", "properties": {"electron barrier": {"bar": "missed, with an error in a change of substrate of 0.63 eV, against a bar of 0.40 and 1.31 for predicting no change", "least_change_taken_as_resolved": "0.65 eV"}, "hole barrier": {"bar": "missed, with an error in a change of substrate of 0.80 eV, against a bar of 0.40 and 1.71 for predicting no change", "least_change_taken_as_resolved": "0.8 eV"}}, "failed": {"a barrier's change between two metals on one substrate": "an error of 0.44 eV, against a bar of 0.40 and 0.38 for predicting no change", "work of separation": "an error in a change of 1.04 J/m², against a bar of 0.45 and 0.54 for predicting no change"}}, "warnings": ["Nothing tests whether the two crystals would react, or whether this interface could be grown. Other faces, endings or oxygen contents can give very different values."], "caution": "Some of these results are doubtful; see the notes after them.", "substrate": {"formula": "Ca2Nb2O7", "space_group": "Fd-3m", "lattice_lengths_A": [10.415, 10.415, 10.415], "face": "(110)", "cells_in_the_ending": 1, "outer_planes_before_relaxing": "O₂, CaNb at 0.4 Å, O₂ at 0.8 Å, Ca₂Nb₂O₆ at 2.3 Å", "hse06_gap_eV": 2.93, "spin_orbit_coupling_included": true, "bare_ionisation_energy_eV": 6.06, "bare_electron_affinity_eV": 3.14}, "film": {"formula": "W", "space_group": "Im-3m", "lattice_lengths_A": [3.159, 3.159, 3.159], "face": "(110)", "cells_in_the_ending": 1, "outer_planes_before_relaxing": "W, W at 2.2 Å", "bare_work_function_eV": 5.28}, "fit": "12 cells of W(110) on 1 of Ca₂Nb₂O₇(110), with [1-12] along [1-10], in 76.7 Å² and 182 atoms; the film is strained by −4.8% and −4.8% in the plane and +3.9% along its normal", "values": {"electron_barrier_eV": 0.42, "hole_barrier_eV": 2.5, "work_of_separation_J_per_m2": 1.09, "shortest_distance_across_A": 2.0, "interface_dipole_eV": 1.72}, "standard_errors": {}, "definitions": {"electron_barrier_eV": "The substrate's conduction edge less the Fermi level.", "hole_barrier_eV": "The Fermi level less the substrate's valence edge.", "work_of_separation_J_per_m2": "The energy to part the interface into two relaxed slabs, with the film still strained.", "shortest_distance_across_A": "The shortest distance between an atom of the substrate and one of the film.", "interface_dipole_eV": "How far joining raises the film's levels against the substrate's, from where a common vacuum level puts them."}, "search": ["the learned potential PET-MAD, with D3's dispersion, relaxed 32 placings, and has a work of separation of 1.09 J/m² for this one", "Ca₂Nb₂O₇ ends, before relaxing and in one cell of its face, in O₂, CaNb at 0.4 Å, O₂ at 0.8 Å, Ca₂Nb₂O₆ at 2.3 Å"], "other_endings": [], "bonding": "shortest distance across 2.00 Å (W–O, the film's atom first); contacts within 1.17 times their covalent radii and 0.7 Å of both atoms' shortest: W–O 7.8 per nm² at 2.00–2.24 Å, W–Nb 2.6 per nm² at 2.65–2.86 Å, W–Ca 1.3 per nm² at 2.91 Å", "structure": {"cell_A": [[7.365, 0.0, 0.0], [0.0, 10.415, 0.0], [0.0, 0.0, 46.08]], "symbols": "O O Ca Nb O O Ca Ca Nb Nb O O O O O O O O O O Ca Ca Nb Nb O O O O Ca Ca Nb Nb O O O O O O O O O O Ca Ca Nb Nb O O O O Ca Ca Nb Nb O O O O O O O O O O Ca Ca Nb Nb O O O O Ca Ca Nb Nb O O O O O O O O O O Ca Ca Nb Nb O O O O Ca Ca Nb Nb O O O O O O O O Ca Nb O O W W W W W W W W W W W W W W W W W W W W W W W W W W W W W W W W W W W W W W W W W W W W W W W W W W W W W W W W W W W W W W W W W W W W W W W W", "substrate_atoms": 110, "positions_from_the_learned_potential_A": [[5.86, 2.87, 6.8], [1.49, 2.87, 6.79], [3.67, 4.01, 7.35], [7.36, 3.79, 7.29], [1.39, 5.42, 7.56], [5.99, 5.42, 7.56], [1.87, 1.32, 9.0], [5.48, 1.32, 9.0], [1.74, 6.42, 9.12], [5.61, 6.42, 9.12], [3.68, 2.78, 9.07], [7.36, 0.31, 9.27], [0.0, 7.29, 9.03], [3.68, 6.15, 8.75], [0.0, 3.28, 9.1], [3.68, 10.12, 9.06], [1.47, 5.23, 10.51], [2.25, 7.93, 10.27], [5.12, 7.93, 10.28], [5.89, 5.23, 10.51], [0.0, 9.17, 10.81], [3.68, 3.81, 11.03], [7.36, 3.81, 10.99], [3.68, 9.24, 10.65], [5.9, 2.68, 11.3], [5.1, 0.07, 11.33], [2.26, 0.07, 11.33], [1.46, 2.67, 11.31], [5.52, 6.51, 12.74], [1.84, 6.51, 12.74], [5.52, 1.3, 12.74], [1.84, 1.3, 12.74], [0.0, 7.81, 12.74], [3.68, 5.21, 12.74], [3.68, 2.01, 12.74], [0.0, 0.6, 12.74], [3.68, 8.41, 12.74], [0.0, 4.61, 12.74], [5.1, 0.0, 14.16], [5.94, 2.6, 14.16], [1.42, 2.6, 14.16], [2.26, 0.0, 14.16], [3.68, 3.91, 14.58], [0.0, 9.11, 14.58], [3.68, 9.11, 14.58], [0.0, 3.91, 14.58], [2.26, 7.81, 15.0], [1.42, 5.21, 15.0], [5.94, 5.21, 15.0], [5.1, 7.81, 15.0], [1.84, 1.3, 16.42], [5.52, 1.3, 16.42], [1.84, 6.51, 16.42], [5.52, 6.51, 16.42], [3.68, 2.6, 16.42], [0.0, 0.0, 16.42], [0.0, 7.22, 16.42], [3.68, 5.8, 16.42], [0.0, 3.2, 16.42], [3.68, 9.82, 16.42], [1.42, 5.21, 17.84], [2.26, 7.81, 17.84], [5.1, 7.81, 17.84], [5.94, 5.21, 17.84], [0.0, 9.11, 18.26], [3.68, 3.91, 18.26], [0.0, 3.91, 18.26], [3.68, 9.11, 18.26], [5.94, 2.6, 18.68], [5.1, 0.0, 18.68], [2.26, 0.0, 18.68], [1.42, 2.6, 18.68], [5.5, 6.6, 19.99], [1.89, 6.63, 19.96], [5.54, 1.25, 20.03], [1.88, 1.27, 20.04], [0.01, 7.85, 20.13], [3.67, 5.26, 20.08], [3.67, 2.04, 20.08], [0.0, 0.63, 20.09], [3.72, 8.48, 20.1], [0.04, 4.65, 20.17], [5.11, 0.09, 21.53], [5.89, 2.69, 21.43], [1.39, 2.61, 21.58], [2.25, 0.03, 21.51], [3.67, 3.77, 21.71], [0.03, 9.2, 21.98], [3.7, 9.31, 22.13], [7.32, 3.77, 21.88], [2.39, 7.78, 22.4], [1.54, 5.07, 22.62], [5.91, 5.35, 22.29], [5.23, 8.01, 22.55], [1.94, 1.2, 23.81], [5.52, 1.24, 23.88], [1.88, 6.5, 23.69], [5.7, 6.57, 23.63], [3.74, 2.66, 23.61], [0.03, 0.27, 23.54], [0.16, 7.35, 23.75], [3.82, 6.21, 24.12], [6.85, 3.38, 23.8], [3.67, 9.99, 23.81], [1.62, 5.51, 25.51], [6.2, 5.82, 25.41], [3.65, 4.04, 25.19], [0.17, 4.13, 25.44], [5.53, 2.0, 26.36], [1.58, 2.76, 25.56], [5.18, 7.82, 39.29], [3.95, 6.95, 37.04], [5.17, 7.82, 34.73], [3.95, 6.95, 32.42], [5.18, 7.81, 30.1], [3.93, 6.98, 27.89], [5.18, 0.01, 39.29], [3.95, 9.56, 37.04], [5.17, 0.01, 34.73], [3.95, 9.56, 32.41], [5.18, 0.01, 30.09], [3.96, 9.56, 27.87], [0.27, 9.56, 39.29], [6.4, 8.69, 37.04], [0.26, 9.56, 34.73], [6.4, 8.69, 32.41], [0.27, 9.55, 30.12], [6.4, 8.67, 27.86], [2.72, 8.69, 39.29], [1.49, 7.82, 37.04], [2.72, 8.69, 34.73], [1.49, 7.82, 32.42], [2.72, 8.69, 30.12], [1.48, 7.87, 27.86], [5.18, 2.61, 39.29], [3.95, 1.75, 37.04], [5.17, 2.61, 34.73], [3.95, 1.75, 32.41], [5.18, 2.6, 30.13], [4.02, 1.78, 27.78], [0.27, 1.75, 39.29], [6.4, 0.88, 37.04], [0.26, 1.75, 34.73], [6.4, 0.88, 32.41], [0.26, 1.75, 30.07], [6.46, 0.81, 27.8], [2.72, 0.88, 39.29], [1.49, 0.01, 37.04], [2.72, 0.88, 34.73], [1.49, 0.01, 32.41], [2.71, 0.89, 30.11], [1.53, 0.03, 27.88], [5.18, 5.22, 39.29], [3.95, 4.35, 37.04], [5.17, 5.22, 34.73], [3.95, 4.35, 32.42], [5.2, 5.22, 30.13], [3.93, 4.41, 28.05], [0.27, 4.35, 39.29], [6.4, 3.48, 37.04], [0.26, 4.35, 34.73], [6.41, 3.48, 32.41], [0.27, 4.35, 30.02], [6.37, 3.46, 27.73], [2.72, 3.48, 39.29], [1.49, 2.61, 37.04], [2.72, 3.48, 34.73], [1.49, 2.62, 32.41], [2.7, 3.47, 30.11], [1.57, 2.62, 27.55], [0.27, 6.95, 39.29], [6.4, 6.09, 37.04], [0.26, 6.95, 34.73], [6.4, 6.08, 32.4], [0.26, 6.94, 30.06], [6.32, 6.06, 27.43], [2.72, 6.09, 39.29], [1.49, 5.22, 37.04], [2.72, 6.08, 34.73], [1.49, 5.21, 32.41], [2.7, 6.1, 30.14], [1.51, 5.31, 27.71]], "relaxed_positions_A": [[5.86, 2.87, 6.8], [1.49, 2.87, 6.79], [3.67, 4.01, 7.35], [7.36, 3.79, 7.29], [1.39, 5.42, 7.56], [5.99, 5.42, 7.56], [1.87, 1.32, 9.0], [5.48, 1.32, 9.0], [1.74, 6.42, 9.12], [5.61, 6.42, 9.12], [3.68, 2.78, 9.07], [7.36, 0.31, 9.27], [0.0, 7.29, 9.03], [3.68, 6.15, 8.75], [0.0, 3.28, 9.1], [3.68, 10.12, 9.06], [1.47, 5.23, 10.51], [2.25, 7.93, 10.27], [5.12, 7.93, 10.28], [5.89, 5.23, 10.51], [0.0, 9.17, 10.81], [3.68, 3.81, 11.03], [7.36, 3.81, 10.99], [3.68, 9.24, 10.65], [5.9, 2.68, 11.3], [5.1, 0.07, 11.33], [2.26, 0.07, 11.33], [1.46, 2.67, 11.31], [5.52, 6.51, 12.74], [1.84, 6.51, 12.74], [5.52, 1.3, 12.74], [1.84, 1.3, 12.74], [0.0, 7.81, 12.74], [3.68, 5.21, 12.74], [3.68, 2.01, 12.74], [0.0, 0.6, 12.74], [3.68, 8.41, 12.74], [0.0, 4.61, 12.74], [5.1, 0.0, 14.16], [5.94, 2.6, 14.16], [1.42, 2.6, 14.16], [2.26, 0.0, 14.16], [3.68, 3.91, 14.58], [0.0, 9.11, 14.58], [3.68, 9.11, 14.58], [0.0, 3.91, 14.58], [2.26, 7.81, 15.0], [1.42, 5.21, 15.0], [5.94, 5.21, 15.0], [5.1, 7.81, 15.0], [1.84, 1.3, 16.42], [5.52, 1.3, 16.42], [1.84, 6.51, 16.42], [5.52, 6.51, 16.42], [3.68, 2.6, 16.42], [0.0, 0.0, 16.42], [0.0, 7.22, 16.42], [3.68, 5.8, 16.42], [0.0, 3.2, 16.42], [3.68, 9.82, 16.42], [1.42, 5.21, 17.84], [2.26, 7.81, 17.84], [5.1, 7.81, 17.84], [5.94, 5.21, 17.84], [0.0, 9.11, 18.26], [3.68, 3.91, 18.26], [0.0, 3.91, 18.26], [3.68, 9.11, 18.26], [5.94, 2.6, 18.68], [5.1, 0.0, 18.68], [2.26, 0.0, 18.68], [1.42, 2.6, 18.68], [5.51, 6.59, 20.05], [1.91, 6.64, 20.02], [5.44, 1.27, 20.06], [1.78, 1.24, 20.08], [0.02, 7.85, 20.11], [3.68, 5.25, 20.06], [3.65, 2.03, 20.06], [-0.02, 0.61, 20.07], [3.72, 8.46, 20.08], [0.03, 4.62, 20.14], [5.11, 0.06, 21.51], [5.87, 2.7, 21.41], [1.39, 2.61, 21.57], [2.26, 0.01, 21.49], [3.65, 3.77, 21.72], [0.01, 9.2, 21.99], [3.72, 9.25, 22.15], [7.3, 3.76, 21.92], [2.38, 7.78, 22.39], [1.53, 5.1, 22.57], [5.94, 5.35, 22.29], [5.23, 7.99, 22.5], [1.93, 1.2, 23.83], [5.52, 1.21, 23.99], [1.87, 6.49, 23.7], [5.7, 6.56, 23.66], [3.76, 2.64, 23.59], [0.02, 0.29, 23.52], [0.16, 7.36, 23.74], [3.81, 6.16, 24.05], [6.88, 3.36, 23.78], [3.67, 9.97, 23.8], [1.62, 5.52, 25.5], [6.16, 5.84, 25.4], [3.63, 4.02, 25.16], [0.17, 4.16, 25.48], [5.57, 2.02, 26.35], [1.58, 2.76, 25.54], [5.18, 7.83, 39.29], [3.95, 6.96, 37.04], [5.17, 7.82, 34.73], [3.95, 6.96, 32.43], [5.19, 7.83, 30.08], [3.94, 6.98, 27.89], [5.18, 0.01, 39.29], [3.95, 9.56, 37.04], [5.17, 0.01, 34.73], [3.95, 9.56, 32.42], [5.18, 0.02, 30.09], [3.96, 9.56, 27.81], [0.27, 9.56, 39.29], [6.41, 8.69, 37.04], [0.26, 9.56, 34.73], [6.4, 8.7, 32.42], [0.27, 9.56, 30.09], [6.41, 8.69, 27.81], [2.72, 8.69, 39.29], [1.5, 7.83, 37.04], [2.72, 8.69, 34.73], [1.49, 7.82, 32.43], [2.73, 8.71, 30.12], [1.48, 7.88, 27.85], [5.18, 2.62, 39.29], [3.95, 1.75, 37.04], [5.17, 2.62, 34.73], [3.95, 1.75, 32.42], [5.17, 2.61, 30.12], [4.01, 1.76, 27.79], [0.27, 1.75, 39.29], [6.41, 0.88, 37.04], [0.26, 1.75, 34.73], [6.41, 0.89, 32.42], [0.26, 1.76, 30.07], [6.46, 0.83, 27.78], [2.72, 0.88, 39.29], [1.5, 0.02, 37.04], [2.72, 0.88, 34.73], [1.49, 0.01, 32.42], [2.71, 0.9, 30.09], [1.52, 0.04, 27.85], [5.18, 5.22, 39.29], [3.95, 4.35, 37.04], [5.17, 5.22, 34.73], [3.95, 4.36, 32.43], [5.21, 5.23, 30.13], [3.94, 4.41, 28.03], [0.27, 4.35, 39.29], [6.41, 3.49, 37.04], [0.26, 4.35, 34.73], [6.41, 3.49, 32.42], [0.28, 4.36, 30.04], [6.39, 3.46, 27.77], [2.72, 3.49, 39.29], [1.5, 2.62, 37.04], [2.72, 3.48, 34.73], [1.49, 2.62, 32.42], [2.7, 3.48, 30.12], [1.56, 2.65, 27.53], [0.27, 6.96, 39.29], [6.41, 6.09, 37.04], [0.26, 6.96, 34.73], [6.4, 6.09, 32.41], [0.27, 6.96, 30.07], [6.34, 6.05, 27.46], [2.72, 6.09, 39.29], [1.5, 5.22, 37.04], [2.72, 6.09, 34.73], [1.49, 5.22, 32.42], [2.71, 6.1, 30.13], [1.52, 5.31, 27.72]], "largest_force_eV_per_A": 0.061}, "notes_on_the_results": {"known_limit": "An outer plane is only partly filled on Ca₂Nb₂O₇(110) (which keeps O₂ of a plane of O₄). Such a face's bare levels may be far from a real surface's, and so may the line-up where the crystals hardly bond. The crystals have begun to react or mix, which the values include, where atoms have lost at least half of their shortest bonds to their own crystal and are bonded to the other: 1 O of Ca₂Nb₂O₇ (from Nb to W). Against measurements of liquid metals on crystals with a gap, this method's works of separation did worse than predicting no change. They are those of ideal, clean faces, and can be many times the measured ones, above all on diamond, SiC and nitrides. Our DFT code often warns that a k-mesh, which is shifted off Γ, lacks the crystal's symmetry. For 107 bulk crystals with that warning, the HSE06 gaps were within 0.1 eV of VASP's. Its effect on the slabs is untested. "}, "run_times": ["structure search with the learned potential PET-MAD and D3 (182 atoms): 313 s on 16 vCPUs (Intel Xeon).", "r²SCAN+rVV10 potentials and edges of a bulk crystal in our DFT code (22 atoms): 12 s on 16 vCPUs (AMD EPYC).", "HSE06 band edges of a bulk crystal in our DFT code (22 atoms): 11 s on 60 vCPUs (AMD EPYC).", "r²SCAN+rVV10 relaxation of a slab in our DFT code, 3 runs (72 to 182 atoms): 63 to 636 s each on 16 vCPUs (AMD EPYC, Intel Xeon).", "r²SCAN+rVV10 single point of a slab in our DFT code (182 atoms): 453 s on 60 vCPUs (AMD EPYC).", "r²SCAN+rVV10 single point of a slab in our DFT code, 2 runs (72 to 110 atoms): 69 to 201 s each on 16 vCPUs (AMD EPYC, Intel Xeon)."]}